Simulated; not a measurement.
{"property": "nucleation of a metal on a surface: a small cluster, flat against heaped", "metal": "Ti", "atoms": 4, "substrate": "bare AlN(10-10)", "series": ["Ti clusters on bare AlN(10-10), by the number of atoms", "Clusters of 4 atoms on bare AlN(10-10), by the metal", "Clusters of 4 Ti atoms, by the substrate"], "slab": "The slab was cut from the bulk crystal, with 4 bilayers and a bare, relaxed back. The lowest 2 are held. Its cell has 96 atoms.", "method": "Plane-wave PAW DFT, with a dipole correction, a 2×2 k-mesh and 0.03 eV of Gaussian smearing, from which the energies are extrapolated to none. r²SCAN+rVV10 (cutoff 510 eV) chose the structures. PBEsol (510 eV) and rev-vdW-DF2 (510 eV) relaxed those again wherever they give a value, with no wider search. All are on r²SCAN+rVV10's lattice. HSE06+D3(BJ) (510 eV) gives single points on r²SCAN+rVV10's structures. In the DFT code each final energy had a search for lower electronic states with collinear spins, which doesn't try every magnetic order. There is no spin–orbit, zero-point or thermal term, and no vibrations were calculated. The free atom is in each method's lowest state, which needn't be the real atom's.", "search": "The learned potentials PET-MAD-S v1.6.0 and PET-OMat-S v1.0.0 (with D3) and a third one relaxed 450 random, grown and altered starts, and any that split or came within 4.3 Å of its periodic image was dropped. r²SCAN+rVV10 at 450 eV on a 1×1 k-mesh shifted off Γ began to relax 20 of their low structures, and went on with 6, of which 3 had the full settings. A potential also chose some of the relaxations' steps, but every structure here ends on DFT's own forces (at most 0.06 eV/Å, or 0.08 in the other relaxed methods).", "definitions": "A cluster is heaped if an atom sits on top of others, or stands over 1.2 Å above one and clearly further from the slab, so an upright one counts. Any other is called flat, and can be tilted, puckered or even three-dimensional. Either may be a saddle. One under which a bond of the slab has parted counts apart, as reacted. Reactions, alloying and defects weren't searched for. But for their difference, the energies are of the lower of flat and heaped, and a positive binding is a gain.", "known_errors": "This method missed our own marks against measurements. In r²SCAN+rVV10, dimers' binding on metals had a median error of 47% (0.09 eV; always guessing the measured median gives 34%), too strong in 6 of 14, with the right sign in 10 of 11 changes over 0.1 eV. Lone atoms' binding, nearly all on metals, had a median error of 26% (0.53 eV; always guessing the measured median gives 15%), too strong in 21 of 26, with the right sign in 48 of 62 changes over 0.1 eV. Whether the flat cluster of six is the lower gave the observed wetting in 50 of 59 pairs, and wrongly said 'wets' in 9 and 'does not wet' in 0, while guessing that metals alone are wetted gets 50. No nitride, silica or passivated face was among these. A search of twice the effort from another seed, on 25 random pairs of this sort, ended over 0.1 eV lower for 8 of 129 structures and as much higher for 1 (by at most 1.2 eV, or 11% of that one's binding against free atoms). It found 6 forms that the first hadn't, and missed 3. With a denser mesh (and a metal one layer thicker) or a wider sheet, the binding per atom of 12 clusters of four against free atoms moved by at most 0.09 eV (2%). Heaped less flat moved by at most 0.11 eV (10% of its mean size), but for one case whose new search missed the lowest heap, by 2.0 eV.", "doubts": ["Some of these results are doubtful; see the notes after them."], "note": "Its flat form's atoms differ in height by 1.0 Å, so that form isn't a level layer.", "energies_eV": {"heaped less flat, for the whole cluster (positive if flat is lower)": {"r²SCAN+rVV10": 1.81, "PBEsol": 1.96, "rev-vdW-DF2": 1.89, "HSE06+D3(BJ)": 2.0}, "binding per atom, against lone adatoms": {"r²SCAN+rVV10": 0.4, "PBEsol": 0.56, "rev-vdW-DF2": 0.51, "HSE06+D3(BJ)": 0.34}, "binding of the last atom, against a lone adatom": {"r²SCAN+rVV10": 0.72, "PBEsol": 0.81, "rev-vdW-DF2": 0.74}, "energy per atom over the bulk metal": {"r²SCAN+rVV10": 0.83, "PBEsol": 0.9, "rev-vdW-DF2": 0.83}, "binding per atom, against free atoms": {"r²SCAN+rVV10": 4.05, "PBEsol": 4.92, "rev-vdW-DF2": 4.55, "HSE06+D3(BJ)": 3.89}}, "agreement_on_the_sign": {"heaped less flat, for the whole cluster (positive if flat is lower)": "all 4 methods agree", "binding per atom, against lone adatoms": "all 4 methods agree"}, "structures_in_r²SCAN+rVV10": {"surface_cell_ang": [[10.56, 0.0], [-4.69, 8.77]], "flat": {"shape": "three-dimensional", "raised_atoms": 0, "distances_between_neighbours_ang": [2.62, 2.62, 2.63, 2.65], "each_atom's_nearest_in_the_slab_ang": ["N 1.98, N 1.99", "N 1.91", "N 1.91", "Al 2.82, Al 2.82"], "heights_over_the_clean_slab's_highest_atom_but_H_ang": [1.46, 1.84, 1.84, 2.5], "largest_move_of_a_slab_atom_but_H_ang": 0.43, "bader_charge_e": 2.2, "atoms'_Hirshfeld_moments_muB": [0.7, -0.1, -1.0, 0.9], "moment_of_the_cell_muB": 0.0, "highest_filled_and_lowest_empty_level_on_the_mesh_from_the_vacuum_eV": [-3.46, -2.95], "binding_within_the_cluster_lifted_off_and_frozen_eV": 4.66, "binding_of_that_frozen_cluster_to_the_slab_eV": 11.53, "distance_to_its_periodic_image_ang": 5.5, "atoms_from_its_middle_ang": ["Ti -1.36 2.57 -0.45", "Ti -0.38 -2.10 -0.07", "Ti 1.96 -0.89 -0.07", "Ti -0.22 0.42 0.59"], "nearest_slab_atoms_ang": ["N -0.43 -2.44 -1.95", "N 2.30 -1.00 -1.95", "N -2.66 1.99 -1.83", "N -0.15 3.34 -1.83", "Al -1.70 3.22 -2.91", "Al 0.80 1.60 -1.76", "Al -1.75 0.23 -1.77", "Al 3.15 -2.70 -1.84", "Al 0.53 -4.09 -1.83", "Al 0.64 -1.16 -2.82", "Al -2.13 -2.68 -2.72", "Al 3.43 0.29 -2.71"]}, "heaped": {"shape": "three-dimensional", "raised_atoms": 1, "distances_between_neighbours_ang": [2.52, 2.54, 2.54, 2.55, 2.8, 2.85], "each_atom's_nearest_in_the_slab_ang": ["N 2.13, N 2.15", "N 2.13, N 2.15", "Al 3.33", "Al 2.92, N 3.36"], "heights_over_the_clean_slab's_highest_atom_but_H_ang": [1.52, 1.52, 3.14, 3.02], "largest_move_of_a_slab_atom_but_H_ang": 0.39, "atoms'_Hirshfeld_moments_muB": [0.6, 0.5, 1.6, 1.2], "moment_of_the_cell_muB": 4.0, "highest_filled_and_lowest_empty_level_on_the_mesh_from_the_vacuum_eV": [-3.15, -2.61], "binding_within_the_cluster_lifted_off_and_frozen_eV": 6.58, "binding_of_that_frozen_cluster_to_the_slab_eV": 7.8, "distance_to_its_periodic_image_ang": 7.1, "atoms_from_its_middle_ang": ["Ti 1.21 0.70 -0.78", "Ti -1.26 -0.63 -0.78", "Ti -0.65 1.22 0.84", "Ti 0.70 -1.29 0.72"], "nearest_slab_atoms_ang": ["N 0.06 -0.13 -2.38", "N -2.54 -1.57 -2.23", "N 2.71 1.23 -2.23", "Al -1.57 -0.36 -3.32", "Al 1.16 1.10 -3.32", "Al 0.99 -1.85 -2.14", "Al -1.70 -3.21 -2.36", "Al 3.61 -0.37 -2.37", "N 0.29 2.73 -3.16", "N -2.44 1.28 -3.16", "Al -1.36 2.53 -2.14"]}}, "states_in_HSE06+D3(BJ)": {"flat": {"moment_of_the_cell_muB": 0.0, "highest_filled_and_lowest_empty_level_on_the_mesh_from_the_vacuum_eV": [-3.35, -2.41]}, "heaped": {"moment_of_the_cell_muB": 6.0, "highest_filled_and_lowest_empty_level_on_the_mesh_from_the_vacuum_eV": [-3.32, -2.42]}, "clean slab": {"band_edges_from_the_vacuum_on_a_2x2_mesh_through_Gamma_eV": [-6.3, -2.43]}, "D3's_part_of_heaped_less_flat_which_can_jump_with_coordination_eV": 0.22}, "lone_adatom": {"binding_against_the_free_atom_eV": {"r²SCAN+rVV10": 3.65, "PBEsol": 4.36, "rev-vdW-DF2": 4.04, "HSE06+D3(BJ)": 3.55}, "in_r²SCAN+rVV10": {"each_atom's_nearest_in_the_slab_ang": ["N 2.02, N 2.03"], "heights_over_the_clean_slab's_highest_atom_but_H_ang": [1.49], "largest_move_of_a_slab_atom_but_H_ang": 0.33, "bader_charge_e": 0.83, "atoms'_Hirshfeld_moments_muB": [1.3], "moment_of_the_cell_muB": 2.0, "highest_filled_and_lowest_empty_level_on_the_mesh_from_the_vacuum_eV": [-3.86, -2.64]}}, "free_atom's_unpaired_electrons": {"r²SCAN+rVV10": 4.0, "PBEsol": 4.0, "rev-vdW-DF2": 3.5, "HSE06+D3(BJ)": 2.0}, "bulk_metal_cohesive_energy_eV": {"r²SCAN+rVV10": 4.88, "PBEsol": 5.82, "rev-vdW-DF2": 5.38}, "clean_slab_in_r²SCAN+rVV10": {"band_edges_from_the_vacuum_on_a_2x2_mesh_through_Gamma_eV": [-5.83, -2.68]}, "other_runs": "Those of the lone adatom, the clean slab and the other references are in this pair's record of two atoms, and each smaller cluster's in its own.", "notes_on_the_results": {"doubts": ["The lone adatom is only metastable. A separate search found one that stretches or opens a bond of the surface, and is more strongly bound by 0.71 eV in rev-vdW-DF2 (15% of its binding) and 0.48 eV in r²SCAN+rVV10 (12% of its binding).", "With 2 Ti, a flat structure that was about 0.8 eV lower on the rough settings didn't keep that form as it was relaxed further. So the flat one that is left lies high, and the energies that would rest on it are left out.", "The program questioned the state or energy of the flat cluster in HSE06+D3(BJ) (unconfirmed_state)."]}, "run_times": ["relaxations with a learned potential, and not DFT, 5 runs (100 atoms): 1 to 20 s each on one shared H100.", "search for a cluster's structures on the learned potential PET-MAD-S v1.6.0 (100 atoms): 386 s on 8 vCPUs (AMD EPYC).", "search for a cluster's structures on the learned potential PET-OMat-S v1.0.0 (100 atoms): 424 s on 8 vCPUs (AMD EPYC).", "r²SCAN+rVV10 points of a first look at a cluster, in the DFT code, 10 runs (100 atoms): 82 to 519 s each on 8 vCPUs (AMD EPYC, AMD EPYC 9755, Intel Xeon).", "r²SCAN+rVV10 points of a first look at a cluster (first steps chosen on PET-OMat-S v1.0.0, corrected to them), in the DFT code, 6 runs (100 atoms): 147 to 586 s each on 8 vCPUs (AMD EPYC, AMD EPYC 9755, Intel Xeon).", "r²SCAN+rVV10 points of a first look at a cluster (first steps chosen on PET-MAD-S v1.6.0, corrected to them), in the DFT code, 4 runs (100 atoms): 118 to 219 s each on 8 vCPUs (AMD EPYC, Intel Xeon).", "r²SCAN+rVV10 points that relax a cluster (first steps chosen on PET-MAD-S v1.6.0, corrected to them), in the DFT code (100 atoms): 99 s on 8 vCPUs (Intel Xeon).", "r²SCAN+rVV10 points that relax a cluster (first steps chosen on PET-OMat-S v1.0.0, corrected to them), in the DFT code, 2 runs (100 atoms): 155 to 315 s each on 8 vCPUs (AMD EPYC).", "r²SCAN+rVV10 points that relax a cluster, in the DFT code, 3 runs (100 atoms): 131 to 631 s each on 8 vCPUs (AMD EPYC, Intel Xeon).", "r²SCAN+rVV10 points that relax a cluster, with the search for lower states, in the DFT code, 2 runs (100 atoms): 621 to 823 s each on 16 vCPUs (AMD EPYC, Intel Xeon).", "r²SCAN+rVV10 points that relax a cluster, with the search for lower states (first steps chosen on PET-OMat-S v1.0.0, corrected to them), in the DFT code (100 atoms): 1,384 s on 16 vCPUs (AMD EPYC 9755).", "PBEsol points that relax a cluster, with the search for lower states, in the DFT code, 2 runs (100 atoms): 354 to 733 s each on 16 vCPUs (Intel Xeon).", "rev-vdW-DF2 points that relax a cluster, with the search for lower states, in the DFT code, 2 runs (100 atoms): 558 to 717 s each on 16 vCPUs (AMD EPYC, Intel Xeon).", "HSE06+D3(BJ) single point of a cluster on its slab, with the search for lower states, in the DFT code, 2 runs (100 atoms): 7,223 to 9,822 s each on 32 vCPUs (AMD EPYC 9755, Intel Xeon).", "r²SCAN+rVV10 single points of a cluster lifted off its slab, with the search for lower states, in the DFT code, 2 runs (4 atoms): 793 to 1,338 s each on 8 vCPUs (AMD EPYC 9755)."]}